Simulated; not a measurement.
{"title": "Ordered monolayers of R–PO(OH)₂ (R = 1H,1H,2H,2H-perfluorodecyl) on bare Cu₂O(111)", "method": "Plane-wave PAW DFT in VASP 6.6.1, at 0 K with no vibrations. rev-vdW-DF2 relaxed the structures, and r²SCAN+rVV10, optB88-vdW and BEEF-vdW are single points on those. The three vdW-DFs use VASP's recommended PAW datasets at 500 eV, and r²SCAN+rVV10 harder ones at 600 eV. The single points have real-space projectors, a dipole correction and on a metal a finer mesh of k-points than the relaxations. Smearing is Gaussian, of 0.15 eV on a metal and otherwise 0.03, and energies are extrapolated to none. At each density, rigid molecules with extended chains were packed from random starts, the learned potential PET-MAD-S with D3 relaxed and varied the best of those, and DFT relaxed the lowest few. The free molecule is the lowest of up to four conformers, with its chain extended. A second search on the potential began from the lowest arrangements of the heads and their protons that it had found with ethyl tails.", "known_errors": "This kind of calculation missed our marks against measured monolayers, each of which was compared at its measured density, or else at the one with the lowest energy per molecule. For 33 layers the change of work function was off by 0.5 to 0.6 eV (69 to 87%, by the functional), mostly too negative, which is about as poor as guessing one value. Only 8 of those were measured from a clean face, and there rev-vdW-DF2 was off by 0.4 eV (56%). The tilts of 22 were off by 23° (109%), mostly too large. The thicknesses of 13 were off by 18%, and the densities of 18 by 19%, both mostly too small. The energies are unchecked. A second, harder search of 55 random layers found a packing over 0.1 eV lower for 3 of them, by up to 0.3 eV (16%). It moved their changes of work function, which depend strongly on the packing, by about 0.14 eV (12%) on average, and by up to 1.6 eV. Finer k-points moved 16 layers' energies by at most 0.02 eV (0.3% on average). The layer is a perfect crystal with at most three molecules in its cell, on a flat face. So small a cell can space the heads unevenly, which overstates a layer's crowding. A real layer has disordered chains, domains and pinholes, and may rebuild the face, as thiolates do on Cu, Ag and Au by binding adatoms. The search started from the stated form of the head, with acidic protons free to move, so another form may be lower. No barrier to forming the layer, or to its falling apart, was calculated. The energies leave out the entropy that a gas loses on binding, and any solvent, so they don't by themselves say which density forms. ", "face": {"name": "bare Cu₂O(111)", "made": "The slab was cut from the bulk crystal, with 4 trilayers, of which the lowest 2 are held. Its back is bare and relaxed. It keeps the lattice constants of r²SCAN+rVV10, and was relaxed again in each layer's own cell.", "reference": "In some cells the clean face takes another form, which in rev-vdW-DF2 lowers its energy by 0.13 eV per nm², and changes its work function by -0.13 eV. The energies and changes of work function all count from that form, whose gain per area and vacuum level are from runs in one such cell.", "caveat": "This is the stoichiometric face, whose singly bonded Cu have sunk sideways, 1.6 Å from their sites, and move easily. A face without them may be more stable, and wasn't tried."}, "molecule": {"formula": "C₁₀H₆F₁₇O₃P", "smiles": "OP(=O)(O)CCC(F)(F)C(F)(F)C(F)(F)C(F)(F)C(F)(F)C(F)(F)C(F)(F)C(F)(F)F", "R": "1H,1H,2H,2H-perfluorodecyl"}, "equation": "R–PO(OH)₂ → RPO₃H* + H*", "notation": "* marks what is on the face, and a negative energy is downhill from the clean face and the gas. The H* is on one of the face's anions. A tilt is from the face's normal, and the thickness runs from the clean face's highest atom to each molecule's highest, both other than H, and is averaged over the cell's molecules. The change of work function is that of the vacuum level over the face, against that under the slab. It leaves out band bending.", "layers": [{"molecules_per_nm²": 3.23, "area_per_molecule_Å²": 31.0, "molecules_in_the_cell": 1, "k_points": "3×3", "energy_of_the_equation_per_molecule_eV": {"rev-vdW-DF2": -2.87, "r²SCAN+rVV10": -3.22, "optB88-vdW": -3.53, "BEEF-vdW": -2.89}, "energy_per_area_in_rev-vdW-DF2_eV_per_nm²": -9.3, "change_of_work_function_eV": {"rev-vdW-DF2": 0.38, "r²SCAN+rVV10": 0.4, "optB88-vdW": 0.39, "BEEF-vdW": 0.54}, "tilt_of_each_tail_degrees": [39], "thickness_Å": 13.7, "gauche_bonds_within_the_cell's_tails": 0, "each_molecule's_bonds_to_the_face_Å": ["O–Cu 1.86"], "packings_relaxed_with_the_potential": 230, "DFT's_other_packings_above_it_eV_per_molecule": [0.17, 0.18], "notes_on_the_results": {"doubts": ["One of the face's Cu has moved by 1.4 Å under the layer, and the values include that change of the face."]}}, {"molecules_per_nm²": 2.15, "area_per_molecule_Å²": 46.5, "molecules_in_the_cell": 2, "k_points": "2×2", "energy_of_the_equation_per_molecule_eV": {"rev-vdW-DF2": -2.82, "r²SCAN+rVV10": -3.22, "optB88-vdW": -3.32, "BEEF-vdW": -2.58}, "energy_per_area_in_rev-vdW-DF2_eV_per_nm²": -6.1, "change_of_work_function_eV": {"rev-vdW-DF2": 0.33, "r²SCAN+rVV10": 0.36, "optB88-vdW": 0.34, "BEEF-vdW": 0.45}, "tilt_of_each_tail_degrees": [57, 61], "thickness_Å": 10.5, "gauche_bonds_within_the_cell's_tails": 0, "each_molecule's_bonds_to_the_face_Å": ["O–Cu 1.85", "O–Cu 1.85, O–Cu 2.04, O–Cu 2.04"], "packings_relaxed_with_the_potential": 480, "DFT's_other_packings_above_it_eV_per_molecule": [0.01], "doubts": ["Some of these results are doubtful; see the notes after them."], "notes_on_the_results": {"doubts": ["A proton has passed between the cell's heads, which hold 0 and 2 acidic H, so the equation gives only their average form.", "Protons have made water of 1 of the face's own O in each cell, which stays in the layer.", "One of the face's O has moved by 3.7 Å under the layer, and the values include that change of the face."]}}, {"molecules_per_nm²": 1.61, "area_per_molecule_Å²": 62.0, "molecules_in_the_cell": 1, "k_points": "2×3", "energy_of_the_equation_per_molecule_eV": {"rev-vdW-DF2": -2.68, "r²SCAN+rVV10": -3.03, "optB88-vdW": -3.23, "BEEF-vdW": -2.43}, "energy_per_area_in_rev-vdW-DF2_eV_per_nm²": -4.3, "change_of_work_function_eV": {"rev-vdW-DF2": -1.1, "r²SCAN+rVV10": -1.12, "optB88-vdW": -1.11, "BEEF-vdW": -1.05}, "tilt_of_each_tail_degrees": [71], "thickness_Å": 8.6, "gauche_bonds_within_the_cell's_tails": 1, "each_molecule's_bonds_to_the_face_Å": ["O–Cu 1.85"], "packings_relaxed_with_the_potential": 236, "DFT's_other_packings_above_it_eV_per_molecule": [0.04, 0.18], "doubts": ["Some of these results are doubtful; see the notes after them."], "notes_on_the_results": {"doubts": ["Protons moved as it relaxed. In each cell the molecules have given none to the face, where by the equation they give 1. The values are of the relaxed structure.", "One of the face's Cu has moved by 0.9 Å under the layer, and the values include that change of the face."]}}], "between_the_densities": {"molecules_per_nm²_with_the_lowest_energy_per_molecule": {"rev-vdW-DF2": 3.23, "r²SCAN+rVV10": 3.23, "optB88-vdW": 3.23, "BEEF-vdW": 3.23}, "one_density_is_within_0.05_eV_of_the_lowest_in_every_method": true, "energy_of_each_added_molecule_eV": {"from 1.61 to 2.15 per nm²": {"rev-vdW-DF2": -3.2, "r²SCAN+rVV10": -3.8, "optB88-vdW": -3.6, "BEEF-vdW": -3.0}, "from 2.15 to 3.23 per nm²": {"rev-vdW-DF2": -3.0, "r²SCAN+rVV10": -3.2, "optB88-vdW": -4.0, "BEEF-vdW": -3.5}}, "note": "An added molecule's energy is a small difference between two layers, which magnifies their errors several times."}, "structure_of_one_layer": {"molecules_per_nm²": 3.23, "cell_Å": [[2.991, -5.181, 0.0], [2.991, 5.181, 0.0], [0.0, 0.0, 42.0]], "atoms_Å": ["O 3.50 1.74 1.00 held", "Cu 0.98 -0.50 2.22 held", "Cu 2.12 2.66 1.72 held", "Cu 1.95 -2.58 1.63 held", "Cu 3.38 0.08 1.69 held", "O 3.50 -1.71 2.11 held", "O 2.84 -4.79 3.47 held", "Cu 3.04 -1.50 3.91 held", "Cu 4.33 1.22 4.16 held", "Cu 1.33 1.23 4.21 held", "Cu 2.77 3.87 4.25 held", "O 2.84 2.11 4.84 held", "O 2.78 -1.35 5.79", "Cu 2.79 2.09 6.67", "Cu 1.29 -0.49 6.55", "Cu 4.26 -0.49 6.55", "Cu 2.78 -3.06 6.57", "O 5.77 0.38 7.25", "O 2.77 2.10 8.51", "Cu 2.80 5.50 9.11", "Cu 4.25 -2.22 9.14", "Cu 4.34 2.98 8.95", "Cu 2.78 0.31 8.97", "O 2.76 -1.35 9.83", "O 2.73 5.50 10.97", "P 3.30 4.54 12.02", "O 4.81 4.37 12.11", "O 2.60 3.10 11.72", "C 2.58 5.06 13.59", "C 3.04 6.45 14.06", "C 2.17 6.89 15.22", "F 2.06 5.87 16.14", "F 0.88 7.15 14.77", "C 2.68 8.16 15.98", "F 4.01 7.99 16.23", "F 2.54 9.23 15.13", "C 1.95 8.48 17.33", "F 2.15 7.43 18.18", "F 0.62 8.60 17.07", "C 2.45 9.79 18.06", "F 3.79 9.67 18.27", "F 2.21 10.85 17.24", "C 1.75 10.06 19.44", "F 0.41 10.20 19.23", "F 1.96 8.99 20.26", "C 2.26 11.35 20.18", "F 2.05 12.43 19.38", "F 3.60 11.22 20.41", "C 1.57 11.63 21.56", "F 0.23 11.81 21.37", "F 1.75 10.56 22.39", "C 2.10 12.89 22.33", "F 3.40 12.74 22.66", "F 1.96 14.01 21.58", "F 1.38 13.03 23.46", "H 3.11 2.34 12.07", "H 2.82 4.30 14.34", "H 1.48 5.03 13.42", "H 2.95 7.21 13.26", "H 4.09 6.41 14.39", "H 2.50 -1.19 10.84"]}, "run_times": ["rev-vdW-DF2 relaxation of a molecule in VASP, with the learned potential PET-MAD-S choosing the steps, 3 runs (37 atoms): 749 to 2,086 s each on 32 vCPUs (AMD EPYC).", "single points of a molecule in VASP, in rev-vdW-DF2, optB88-vdW, BEEF-vdW (37 atoms): 1,159 s on 32 vCPUs (AMD EPYC).", "single points of a molecule in VASP, in r²SCAN+rVV10 (37 atoms): 684 s on 32 vCPUs (AMD EPYC).", "search over packings with the learned potential PET-MAD-S and D3, 22 runs (37 to 85 atoms): 210 to 836 s each on 16 vCPUs (AMD EPYC, Intel Xeon).", "rev-vdW-DF2 relaxation in VASP, with the learned potential PET-MAD-S choosing the steps, 11 runs (61 to 146 atoms): 351 to 22,445 s each on 32 vCPUs (AMD EPYC, Intel Xeon).", "rev-vdW-DF2 relaxation in VASP, with the learned potential PET-MAD-S choosing the steps, 4 runs (24 to 48 atoms): 1,128 to 2,793 s each on 16 vCPUs (AMD EPYC, Intel Xeon).", "single points in VASP, in rev-vdW-DF2, optB88-vdW, BEEF-vdW, 4 runs (61 to 146 atoms): 609 to 2,734 s each on 32 vCPUs (AMD EPYC).", "single points in VASP, in r²SCAN+rVV10, 6 runs (24 to 146 atoms): 332 to 4,634 s each on 32 vCPUs (AMD EPYC, Intel Xeon).", "single points in VASP, in rev-vdW-DF2, with spin, 3 runs (61 to 146 atoms): 552 to 1,858 s each on 32 vCPUs (AMD EPYC).", "single points in VASP, in rev-vdW-DF2, optB88-vdW, BEEF-vdW, 2 runs (24 to 48 atoms): 1,032 to 1,883 s each on 16 vCPUs (AMD EPYC).", "search over packings with the learned potential PET-MAD-S and D3, 11 runs (98 to 146 atoms): 929 to 2,295 s each on 32 vCPUs (AMD EPYC, Intel Xeon)."]}